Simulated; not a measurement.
{"material": "P-3m1 TiTe₂(0001) on F-43m GaAs(110)", "family": "metals on semiconductors and insulators", "design": {"substrate": "GaAs", "film": "TiTe2", "fit": 1}, "method": "One abrupt interface between two stoichiometric slabs in vacuum, at 0 K, with the film strained to the substrate. Indices are on the axes of each space group's standard setting. Each crystal was relaxed beforehand in r²SCAN+rVV10 in VASP. The learned potential PET-MAD ranked its faces and endings, and with D3 chose the arrangement, and but for magnetic metals and some other magnets set the film's thinning and inner displacements and each slab's far face, which DFT holds as they are. r²SCAN+rVV10 in our DFT code (PAW, 480 eV, dipole correction) relaxed up to 6 Å on each side of the interface, and the same atoms of each slab alone, for up to three pairs of endings. The values are those of the pair with the highest work of separation less the cost of its two cuts, which is the potential's less what the bare slabs gain in DFT. Band edges are those of the unstrained bulk crystals in HSE06, plus any spin–orbit shift from r²SCAN in VASP, lined up by the atoms' potentials in each slab's middle, and followed to the interface along any field there.", "check_against_measurements": {"summary": "The barriers were compared with published measurements on 249 pairs, whatever face was measured and with a pair's two barriers related by its measured gap, and were 0.45 eV off for electrons and 0.53 for holes (root mean square), with the largest misses on wide gaps. Their differences between two substrates under one metal beat predicting none, though for electrons only narrowly without the gaps of over 5 eV, but those between two metals on one substrate didn't: they were 0.44 eV off against 0.38, though 70% of those measured at 0.2 eV or more had the right sign. The works were compared with those of 62 pairs, mostly from liquid drops on ceramics or glass and then raised by 28% (the median by which the solid metals' calculated surface energies exceed their liquids' measured surface tensions), and were 0.76 J/m² too high on average, most of all on nitrides, SiC and diamond, and their differences were worse than predicting none (1.04 against 0.54 J/m²). The dipole is unchecked. Where two metals' barriers were calculated to differ by 0.65 eV or more, the measured difference was typically a third of that, so a ranking of metals is the calculation's, and may not hold in real contacts. The 25 electron barriers that were calculated at 0.6 eV or less, with 1.5 eV or more for holes, were 0.5 eV too low on average. About a fifth of the library was added after this comparison: most of its magnets, ordered alloys and semimetals, every crystal of over 24 atoms, and those with Pr, Nd or a noble gas. Eleven electron barriers with those metals, seven of them Cr's, were then 0.77 eV off, or 0.43 without Cr on BN, which was 2.2 eV too low. Three more were stopped unfinished.", "properties": {"electron barrier": {"bar": "missed, with an error in a change of substrate of 0.63 eV, against a bar of 0.40 and 1.31 for predicting no change", "least_change_taken_as_resolved": "0.65 eV"}, "hole barrier": {"bar": "missed, with an error in a change of substrate of 0.80 eV, against a bar of 0.40 and 1.71 for predicting no change", "least_change_taken_as_resolved": "0.8 eV"}}, "failed": {"a barrier's change between two metals on one substrate": "an error of 0.44 eV, against a bar of 0.40 and 0.38 for predicting no change", "work of separation": "an error in a change of 1.04 J/m², against a bar of 0.45 and 0.54 for predicting no change"}}, "known_limit": "Against measurements of liquid metals on crystals with a gap, this method's works of separation did worse than predicting no change. They are those of ideal, clean faces, and can be many times the measured ones, above all on diamond, SiC and nitrides. Our DFT code often warns that a k-mesh, which is shifted off Γ, lacks the crystal's symmetry. For 107 bulk crystals with that warning, the HSE06 gaps were within 0.1 eV of VASP's. Its effect on the slabs is untested.", "warnings": ["Nothing tests how far the two crystals would react in time, or whether this interface could be grown. Other faces, endings or oxygen contents can give very different values."], "substrate": {"formula": "GaAs", "space_group": "F-43m", "lattice_lengths_A": [5.65, 5.65, 5.65], "face": "(110)", "cells_in_the_ending": 1, "outer_planes_before_relaxing": "GaAs, GaAs at 2.0 Å", "on_the_relaxed_bare_face": "each element's outermost atom lies at a depth of 0.0 Å for As and 0.7 Å for Ga", "hse06_gap_eV": 1.31, "r2scan_rvv10_gap_without_spin_orbit_coupling_eV": 1.02, "spin_orbit_coupling_included": true, "bare_ionisation_energy_eV": 5.17, "bare_electron_affinity_eV": 3.86}, "film": {"formula": "TiTe2", "space_group": "P-3m1", "lattice_lengths_A": [3.782, 3.782, 6.66], "face": "(0001)", "cells_in_the_ending": 1, "outer_planes_before_relaxing": "Te, Ti at 1.7 Å", "on_the_relaxed_bare_face": "each element's outermost atom lies at a depth of 0.0 Å for Te and 1.7 Å for Ti", "note": "The lattice lengths are the unstrained crystal's, and the bare levels the strained film's.", "bare_work_function_eV": 4.99}, "fit": "11 cells of TiTe₂(0001) on 6 of GaAs(110), with [5-4-10] along [1-1-1], in 135.4 Å² and 210 atoms; the film is strained by +2.9% and −3.5% in the plane and +0.7% along its normal", "values": {"electron_barrier_eV": 0.98, "hole_barrier_eV": 0.32, "work_of_separation_J_per_m2": 0.24, "shortest_distance_across_A": 3.41, "interface_dipole_eV": 0.14}, "standard_errors": {}, "definitions": {"electron_barrier_eV": "The substrate's conduction edge less the Fermi level.", "hole_barrier_eV": "The Fermi level less the substrate's valence edge.", "work_of_separation_J_per_m2": "The energy to part the interface into two relaxed slabs, with the film still strained.", "shortest_distance_across_A": "The shortest distance between an atom of the substrate and one of the film.", "interface_dipole_eV": "How far joining raises the film's levels against the substrate's, from where a common vacuum level puts them."}, "search": ["the learned potential PET-MAD, with D3's dispersion, relaxed 32 placings, and has a work of separation of 0.25 J/m² for this one", "GaAs ends, before relaxing and in one cell of its face, in GaAs, GaAs at 2.0 Å", "TiTe₂ ends, before relaxing and in one cell of its face, in Te, Ti at 1.7 Å"], "other_endings": [], "bonding": "shortest distance across 3.41 Å (Te–As, the film's atom first); contacts within 1.17 times their covalent radii and 0.7 Å of both atoms' shortest: none", "structure": {"cell_A": [[7.99, 5.65, 0.0], [-7.99, 11.299, 0.0], [0.0, 0.0, 50.4]], "symbols": "Ga As Ga As Ga As Ga As Ga As Ga As Ga As Ga As Ga As Ga As Ga As Ga As Ga As Ga As Ga As Ga As Ga As Ga As Ga As Ga As Ga As Ga As Ga As Ga As Ga As Ga As Ga As Ga As Ga As Ga As Ga As Ga As Ga As Ga As Ga As Ga As Ga As Ga As Ga As Ga As Ga As Ga As Ga As Ga As Ga As Ga As Ga As Ga As Ga As Ga As Ga As Ga As Ga As Ga As Ga As Ga As Ga As Ga As Ga As Ga As Ga As Ga As Ga As Ga As Ga As Ga As Ga As Ga As Ga As Ga As Ga As Ga As Te Ti Te Te Ti Te Te Ti Te Te Ti Te Te Ti Te Te Ti Te Te Ti Te Te Ti Te Te Ti Te Te Ti Te Te Ti Te Te Ti Te Te Ti Te Te Ti Te Te Ti Te Te Ti Te Te Ti Te Te Ti Te Te Ti Te Te Ti Te Te Ti Te Te Ti Te", "substrate_atoms": 144, "positions_from_the_learned_potential_A": [[-2.0, 8.07, 8.02], [-4.0, 6.88, 7.35], [-4.0, 5.66, 9.5], [-2.0, 9.9, 9.6], [-2.0, 8.46, 11.6], [-4.0, 7.04, 11.57], [-3.99, 5.65, 13.58], [-2.0, 9.89, 13.58], [-2.0, 8.47, 15.58], [-3.99, 7.06, 15.58], [-3.99, 5.65, 17.58], [-2.0, 9.89, 17.58], [-2.0, 8.47, 19.57], [-3.99, 7.06, 19.57], [-3.99, 5.65, 21.57], [-2.0, 9.89, 21.57], [-2.0, 8.47, 23.57], [-3.99, 7.06, 23.57], [4.0, 11.29, 25.55], [-2.0, 9.87, 25.58], [-2.01, 8.5, 27.65], [-4.0, 7.07, 27.56], [3.99, 10.9, 29.15], [-2.01, 9.72, 29.8], [-2.0, 13.72, 8.02], [-4.0, 12.53, 7.35], [-4.0, 11.31, 9.5], [5.99, 4.25, 9.6], [-2.0, 14.11, 11.6], [-4.0, 12.69, 11.57], [-3.99, 11.3, 13.58], [5.99, 4.24, 13.58], [-2.0, 14.12, 15.58], [-3.99, 12.71, 15.58], [-3.99, 11.3, 17.58], [5.99, 4.24, 17.58], [-2.0, 14.12, 19.57], [-3.99, 12.71, 19.57], [-3.99, 11.3, 21.57], [5.99, 4.24, 21.57], [-2.0, 14.12, 23.57], [-3.99, 12.71, 23.57], [-4.0, 11.3, 25.56], [-1.99, 15.52, 25.58], [-2.0, 14.15, 27.65], [-4.0, 12.73, 27.57], [-4.01, 10.93, 29.19], [-1.99, 15.38, 29.79], [1.99, 2.42, 8.02], [-0.01, 1.23, 7.35], [-0.0, 0.01, 9.5], [1.99, 4.25, 9.6], [2.0, 2.81, 11.6], [-0.0, 1.39, 11.57], [0.0, 0.0, 13.58], [2.0, 4.24, 13.58], [2.0, 2.82, 15.58], [-0.0, 1.41, 15.58], [0.0, 0.0, 17.58], [2.0, 4.24, 17.58], [2.0, 2.82, 19.57], [0.0, 1.41, 19.57], [0.0, 0.0, 21.57], [2.0, 4.24, 21.57], [2.0, 2.82, 23.57], [-0.0, 1.41, 23.57], [-7.98, 11.29, 25.56], [2.0, 4.22, 25.58], [2.0, 2.86, 27.65], [0.0, 1.43, 27.55], [0.01, 16.57, 29.14], [2.01, 4.08, 29.81], [1.99, 8.07, 8.02], [-0.01, 6.88, 7.35], [-0.0, 5.66, 9.5], [1.99, 9.9, 9.6], [2.0, 8.46, 11.6], [-0.0, 7.04, 11.57], [0.0, 5.65, 13.58], [2.0, 9.89, 13.58], [2.0, 8.47, 15.58], [-0.0, 7.06, 15.58], [-0.0, 5.65, 17.58], [2.0, 9.89, 17.58], [2.0, 8.47, 19.57], [0.0, 7.06, 19.57], [0.0, 5.65, 21.57], [2.0, 9.89, 21.57], [2.0, 8.47, 23.57], [-0.0, 7.06, 23.57], [-0.0, 5.64, 25.55], [1.99, 9.88, 25.56], [1.99, 8.5, 27.61], [-0.01, 7.07, 27.55], [0.0, 5.26, 29.16], [1.98, 9.7, 29.76], [1.99, 13.72, 8.02], [-0.01, 12.53, 7.35], [-0.0, 11.31, 9.5], [-6.0, 9.9, 9.6], [2.0, 14.11, 11.6], [-0.0, 12.69, 11.57], [0.0, 11.3, 13.58], [-5.99, 9.89, 13.58], [2.0, 14.12, 15.58], [0.0, 12.71, 15.58], [-0.0, 11.3, 17.58], [-5.99, 9.89, 17.58], [2.0, 14.12, 19.57], [0.0, 12.71, 19.57], [-0.0, 11.3, 21.57], [-5.99, 9.89, 21.57], [2.0, 14.12, 23.57], [-0.0, 12.71, 23.57], [-0.01, 11.29, 25.56], [-5.99, 9.86, 25.59], [-5.99, 8.49, 27.65], [-0.0, 12.73, 27.56], [-0.02, 10.93, 29.17], [-6.0, 9.7, 29.8], [5.99, 8.07, 8.02], [3.99, 6.88, 7.35], [3.99, 5.66, 9.5], [-2.0, 4.25, 9.6], [5.99, 8.46, 11.6], [3.99, 7.04, 11.57], [3.99, 5.65, 13.58], [-2.0, 4.24, 13.58], [5.99, 8.47, 15.58], [3.99, 7.06, 15.58], [3.99, 5.65, 17.58], [-2.0, 4.24, 17.58], [5.99, 8.47, 19.57], [3.99, 7.06, 19.57], [3.99, 5.65, 21.57], [-2.0, 4.24, 21.57], [5.99, 8.47, 23.57], [3.99, 7.06, 23.57], [4.0, 5.64, 25.55], [-2.0, 4.22, 25.57], [-2.0, 2.85, 27.62], [3.99, 7.08, 27.54], [4.0, 5.29, 29.15], [-2.0, 4.04, 29.79], [-5.56, 9.79, 43.05], [-6.32, 11.84, 41.33], [0.19, 15.93, 39.62], [-5.69, 9.76, 36.4], [-6.44, 11.79, 34.69], [0.05, 15.9, 32.99], [1.71, 11.84, 43.05], [0.95, 13.89, 41.33], [-0.54, 12.34, 39.62], [1.56, 11.85, 36.46], [0.84, 13.84, 34.67], [-0.63, 12.28, 32.96], [-1.93, 10.82, 43.05], [-2.69, 12.87, 41.33], [-4.17, 11.31, 39.62], [-2.07, 10.8, 36.43], [-2.79, 12.82, 34.67], [-4.28, 11.27, 32.95], [4.61, 9.28, 43.05], [3.85, 11.33, 41.33], [2.37, 9.77, 39.62], [4.5, 9.22, 36.49], [3.74, 11.29, 34.82], [2.27, 9.73, 33.14], [0.98, 8.25, 43.05], [0.22, 10.3, 41.33], [-1.26, 8.74, 39.62], [0.86, 8.22, 36.5], [0.1, 10.26, 34.77], [-1.34, 8.67, 33.09], [-2.65, 7.22, 43.05], [-3.41, 9.27, 41.33], [-4.89, 7.71, 39.62], [-2.78, 7.22, 36.49], [-3.53, 9.23, 34.7], [-4.98, 7.65, 33.0], [-0.47, 1.06, 43.05], [-1.23, 3.11, 41.33], [5.28, 7.2, 39.62], [-0.59, 0.99, 36.43], [-1.36, 3.03, 34.75], [5.13, 7.17, 33.01], [3.89, 5.68, 43.05], [3.13, 7.73, 41.33], [1.64, 6.17, 39.62], [3.77, 5.61, 36.46], [3.02, 7.65, 34.78], [1.5, 6.15, 33.04], [0.25, 4.65, 43.05], [-0.51, 6.7, 41.33], [-1.99, 5.14, 39.62], [0.14, 4.58, 36.48], [-0.61, 6.64, 34.82], [-2.11, 5.12, 33.11], [-1.2, 14.41, 43.05], [6.03, 5.16, 41.33], [4.55, 3.6, 39.62], [-1.32, 14.36, 36.4], [5.9, 5.11, 34.71], [4.39, 3.58, 33.01], [-4.83, 13.38, 43.05], [2.4, 4.14, 41.33], [0.92, 2.58, 39.62], [-4.95, 13.32, 36.41], [2.26, 4.07, 34.73], [0.76, 2.55, 33.01]], "relaxed_positions_A": [[-2.0, 8.07, 8.02], [-4.0, 6.88, 7.35], [-4.0, 5.66, 9.5], [-2.0, 9.9, 9.6], [-2.0, 8.46, 11.6], [-4.0, 7.04, 11.57], [-3.99, 5.65, 13.58], [-2.0, 9.89, 13.58], [-2.0, 8.47, 15.58], [-3.99, 7.06, 15.58], [-3.99, 5.65, 17.58], [-2.0, 9.89, 17.58], [-2.0, 8.47, 19.57], [-3.99, 7.06, 19.57], [-3.99, 5.65, 21.57], [-2.0, 9.89, 21.57], [-2.0, 8.47, 23.57], [-3.99, 7.06, 23.57], [3.99, 11.29, 25.55], [-2.0, 9.87, 25.58], [-2.0, 8.5, 27.63], [-4.0, 7.07, 27.56], [4.0, 10.89, 29.14], [-2.01, 9.72, 29.77], [-2.0, 13.72, 8.02], [-4.0, 12.53, 7.35], [-4.0, 11.31, 9.5], [5.99, 4.25, 9.6], [-2.0, 14.11, 11.6], [-4.0, 12.69, 11.57], [-3.99, 11.3, 13.58], [5.99, 4.24, 13.58], [-2.0, 14.12, 15.58], [-3.99, 12.71, 15.58], [-3.99, 11.3, 17.58], [5.99, 4.24, 17.58], [-2.0, 14.12, 19.57], [-3.99, 12.71, 19.57], [-3.99, 11.3, 21.57], [5.99, 4.24, 21.57], [-2.0, 14.12, 23.57], [-3.99, 12.71, 23.57], [-4.0, 11.29, 25.56], [-2.0, 15.52, 25.58], [-2.0, 14.15, 27.64], [-4.0, 12.73, 27.56], [-4.01, 10.92, 29.16], [-1.99, 15.37, 29.79], [1.99, 2.42, 8.02], [-0.01, 1.23, 7.35], [-0.0, 0.01, 9.5], [1.99, 4.25, 9.6], [2.0, 2.81, 11.6], [-0.0, 1.39, 11.57], [0.0, 0.0, 13.58], [2.0, 4.24, 13.58], [2.0, 2.82, 15.58], [0.0, 1.41, 15.58], [0.0, 0.0, 17.58], [2.0, 4.24, 17.58], [2.0, 2.82, 19.57], [0.0, 1.41, 19.57], [0.0, 0.0, 21.57], [2.0, 4.24, 21.57], [2.0, 2.82, 23.57], [0.0, 1.41, 23.57], [-7.99, 11.29, 25.55], [2.0, 4.22, 25.58], [2.0, 2.86, 27.64], [0.01, 1.43, 27.55], [0.01, 16.56, 29.14], [2.01, 4.07, 29.79], [1.99, 8.07, 8.02], [-0.01, 6.88, 7.35], [-0.0, 5.66, 9.5], [1.99, 9.9, 9.6], [2.0, 8.46, 11.6], [-0.0, 7.04, 11.57], [0.0, 5.65, 13.58], [2.0, 9.89, 13.58], [2.0, 8.47, 15.58], [0.0, 7.06, 15.58], [0.0, 5.65, 17.58], [2.0, 9.89, 17.58], [2.0, 8.47, 19.57], [0.0, 7.06, 19.57], [0.0, 5.65, 21.57], [2.0, 9.89, 21.57], [2.0, 8.47, 23.57], [0.0, 7.06, 23.57], [-0.0, 5.64, 25.55], [1.99, 9.88, 25.57], [1.99, 8.49, 27.6], [-0.01, 7.07, 27.55], [0.01, 5.25, 29.14], [1.98, 9.69, 29.75], [1.99, 13.72, 8.02], [-0.01, 12.53, 7.35], [-0.0, 11.31, 9.5], [-6.0, 9.9, 9.6], [2.0, 14.11, 11.6], [-0.0, 12.69, 11.57], [0.0, 11.3, 13.58], [-5.99, 9.89, 13.58], [2.0, 14.12, 15.58], [0.0, 12.71, 15.58], [0.0, 11.3, 17.58], [-5.99, 9.89, 17.58], [2.0, 14.12, 19.57], [0.0, 12.71, 19.57], [0.0, 11.3, 21.57], [-5.99, 9.89, 21.57], [2.0, 14.12, 23.57], [0.0, 12.71, 23.57], [-0.0, 11.29, 25.55], [-5.99, 9.87, 25.59], [-5.99, 8.5, 27.64], [-0.0, 12.73, 27.55], [-0.02, 10.92, 29.15], [-6.0, 9.7, 29.8], [5.99, 8.07, 8.02], [3.99, 6.88, 7.35], [3.99, 5.66, 9.5], [-2.0, 4.25, 9.6], [5.99, 8.46, 11.6], [3.99, 7.04, 11.57], [3.99, 5.65, 13.58], [-2.0, 4.24, 13.58], [5.99, 8.47, 15.58], [3.99, 7.06, 15.58], [3.99, 5.65, 17.58], [-2.0, 4.24, 17.58], [5.99, 8.47, 19.57], [3.99, 7.06, 19.57], [3.99, 5.65, 21.57], [-2.0, 4.24, 21.57], [5.99, 8.47, 23.57], [3.99, 7.06, 23.57], [4.0, 5.64, 25.55], [-2.0, 4.22, 25.57], [-1.99, 2.84, 27.62], [4.0, 7.08, 27.54], [4.01, 5.27, 29.14], [-1.99, 4.03, 29.78], [-5.52, 9.79, 43.17], [-6.28, 11.84, 41.45], [0.23, 15.93, 39.74], [-5.68, 9.76, 36.41], [-6.45, 11.8, 34.71], [0.05, 15.9, 33.01], [1.74, 11.85, 43.17], [0.98, 13.9, 41.45], [-0.5, 12.34, 39.74], [1.56, 11.84, 36.47], [0.84, 13.85, 34.7], [-0.63, 12.27, 32.98], [-1.89, 10.82, 43.17], [-2.65, 12.87, 41.45], [-4.13, 11.31, 39.74], [-2.07, 10.8, 36.43], [-2.8, 12.83, 34.7], [-4.28, 11.26, 32.98], [4.65, 9.28, 43.17], [3.89, 11.33, 41.45], [2.4, 9.77, 39.74], [4.5, 9.22, 36.5], [3.74, 11.29, 34.82], [2.27, 9.73, 33.14], [1.02, 8.25, 43.17], [0.26, 10.3, 41.45], [-1.23, 8.74, 39.74], [0.87, 8.22, 36.5], [0.1, 10.26, 34.77], [-1.35, 8.67, 33.09], [-2.62, 7.22, 43.17], [-3.38, 9.28, 41.45], [-4.86, 7.72, 39.74], [-2.78, 7.21, 36.5], [-3.52, 9.23, 34.72], [-4.99, 7.64, 33.02], [-0.44, 1.06, 43.17], [-1.2, 3.11, 41.45], [5.31, 7.2, 39.74], [-0.59, 0.99, 36.44], [-1.36, 3.05, 34.77], [5.13, 7.17, 33.03], [3.92, 5.68, 43.17], [3.16, 7.73, 41.45], [1.68, 6.18, 39.74], [3.76, 5.61, 36.46], [3.01, 7.67, 34.8], [1.51, 6.15, 33.06], [0.29, 4.66, 43.17], [-0.47, 6.71, 41.45], [-1.95, 5.15, 39.74], [0.14, 4.58, 36.49], [-0.62, 6.66, 34.84], [-2.11, 5.13, 33.12], [-1.16, 14.42, 43.17], [6.07, 5.17, 41.45], [4.58, 3.61, 39.74], [-1.32, 14.36, 36.41], [5.89, 5.11, 34.73], [4.39, 3.57, 33.02], [-4.8, 13.39, 43.17], [2.43, 4.14, 41.45], [0.95, 2.58, 39.74], [-4.95, 13.32, 36.42], [2.26, 4.08, 34.75], [0.76, 2.55, 33.02]], "largest_force_eV_per_A": 0.024}, "run_times": ["structure search with the learned potential PET-MAD and D3 (210 atoms): 516 s on 16 vCPUs (AMD EPYC).", "r²SCAN+rVV10 potentials and edges of a bulk crystal in our DFT code (2 atoms): 9 s on 16 vCPUs (Intel Xeon).", "HSE06 band edges of a bulk crystal in our DFT code (2 atoms): 11 s on 16 vCPUs (Intel Xeon).", "r²SCAN+rVV10 relaxation of a slab in our DFT code, 3 runs (66 to 210 atoms): 85 to 819 s each on 16 vCPUs (AMD EPYC, Intel Xeon).", "r²SCAN+rVV10 single point of a slab in our DFT code (210 atoms): 331 s on 60 vCPUs (Intel Xeon).", "r²SCAN+rVV10 single point of a slab in our DFT code, 2 runs (66 to 144 atoms): 70 to 320 s each on 16 vCPUs (AMD EPYC)."]}